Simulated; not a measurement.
{"material": "amorphous Si₇₆Al₂₄ oxynitride with 32% N", "family": "silicate, aluminate and oxynitride glasses", "design": {"Al": 24, "Mg": 0, "Sr": 0, "La": 0, "Y": 0, "Sc": 0, "Ta": 0, "Ti": 0, "nitrogen": 32}, "nominal_atomic_percent": {"Si": 29.0, "Al": 9.16, "O": 42.05, "N": 19.79}, "method": "One small cell of this glass, which a learned potential quenched from the melt. r²SCAN in the DFT code relaxed the atoms without spin, in a cell whose volume the potential had set, and HSE06 was run on the result. A gap lies between a cell's highest filled and lowest empty levels at Γ, so tail and defect states count. The formation energy is from the elements' crystals and O₂ and N₂ molecules, with no correction. The quench is many orders of magnitude faster than any real melt's, and the glass has no hydrogen or pores, so a deposited film may be denser or lighter. This composition may crystallise, unmix or lose nitrogen when it is really melted.", "check_against_measurements": "None of these values has been checked against measurements.", "atoms_in_the_cell": {"Al": 7, "N": 15, "O": 32, "Si": 22}, "shows_crystalline_order": false, "formation_energy_ev_per_atom": -2.27, "r2scan_gap_ev": 3.947, "hse06_gap_ev": 4.886, "relaxation": {"converged": true, "steps": 9, "energy_change_ev": -0.13, "largest_force_left_ev_per_angstrom": 0.01}, "structure_from_the_learned_potential": {"cubic_cell_side_angstrom": 9.843, "positions_angstrom": {"Al": [[7.674, 7.98, 4.317], [2.68, 0.253, 3.003], [5.571, 9.309, 7.503], [4.323, 3.134, 4.122], [9.266, 2.032, 9.302], [8.254, 0.364, 2.878], [4.143, 7.488, 2.065]], "N": [[0.593, 7.87, 0.661], [4.622, 1.93, 0.942], [0.644, 2.057, 7.962], [7.669, 8.094, 0.188], [0.802, 3.858, 2.945], [5.463, 1.828, 3.661], [2.849, 9.096, 4.534], [4.478, 6.102, 6.531], [0.537, 2.599, 5.106], [3.829, 9.322, 1.798], [5.035, 0.485, 6.063], [5.532, 9.767, 9.267], [3.822, 6.645, 3.75], [8.706, 0.387, 9.773], [6.964, 4.805, 6.918]], "O": [[6.355, 6.936, 4.558], [9.65, 8.23, 8.007], [2.776, 0.655, 9.324], [1.022, 2.579, 0.487], [9.52, 0.282, 6.165], [2.822, 1.993, 3.489], [7.543, 5.443, 0.469], [3.707, 8.566, 7.163], [2.255, 6.638, 8.411], [5.816, 6.711, 8.743], [7.249, 8.991, 7.14], [8.636, 1.99, 3.044], [8.707, 8.462, 2.837], [3.141, 3.153, 8.784], [3.049, 6.73, 0.99], [3.007, 3.998, 4.834], [6.828, 0.559, 1.726], [5.544, 4.451, 4.614], [7.899, 3.034, 9.345], [1.206, 7.279, 3.318], [6.964, 2.339, 5.724], [0.956, 0.005, 2.554], [5.391, 4.186, 9.53], [3.084, 3.996, 1.402], [2.037, 6.922, 5.85], [2.335, 1.025, 6.393], [8.214, 4.225, 4.437], [8.865, 7.708, 5.506], [6.659, 3.32, 1.788], [0.972, 5.213, 0.444], [7.208, 9.778, 4.332], [5.733, 6.996, 1.613]], "Si": [[5.007, 6.101, 4.805], [1.975, 2.026, 8.963], [4.138, 0.353, 0.4], [3.072, 6.99, 7.082], [5.794, 5.694, 7.518], [8.805, 8.752, 6.71], [4.083, 3.371, 0.257], [6.183, 1.096, 4.997], [0.741, 1.484, 6.385], [3.441, 9.772, 5.932], [6.657, 6.796, 0.344], [6.935, 3.975, 0.324], [9.303, 3.174, 3.863], [7.062, 9.683, 0.183], [0.478, 8.312, 2.321], [7.0, 3.971, 5.504], [5.875, 1.917, 2.062], [9.224, 8.583, 9.531], [2.458, 7.448, 4.363], [1.827, 3.154, 4.157], [1.738, 6.647, 0.137], [1.427, 3.977, 1.37]]}}, "structure_relaxed_by_dft": {"cubic_cell_side_angstrom": 9.843, "positions_angstrom": {"Al": [[7.654, 7.966, 4.315], [2.547, 0.249, 2.988], [5.585, 9.337, 7.503], [4.324, 3.128, 4.068], [9.28, 2.058, 9.303], [8.465, 0.338, 2.884], [4.126, 7.503, 2.046]], "N": [[0.61, 7.856, 0.646], [4.685, 1.926, 0.945], [0.671, 2.105, 7.968], [7.683, 8.098, 0.136], [0.801, 3.862, 2.967], [5.46, 1.802, 3.643], [2.734, 9.104, 4.526], [4.475, 6.139, 6.515], [0.541, 2.584, 5.107], [3.694, 9.311, 1.776], [5.04, 0.434, 6.01], [5.526, 9.738, 9.288], [3.816, 6.679, 3.744], [8.738, 0.387, 9.703], [6.962, 4.795, 6.93]], "O": [[6.346, 6.924, 4.581], [9.653, 8.207, 7.975], [2.789, 0.704, 9.325], [1.043, 2.574, 0.515], [9.532, 0.302, 6.209], [2.78, 1.971, 3.456], [7.558, 5.472, 0.508], [3.646, 8.582, 7.14], [2.263, 6.634, 8.409], [5.809, 6.7, 8.746], [7.253, 9.012, 7.131], [8.614, 2.015, 3.071], [8.629, 8.339, 2.795], [3.159, 3.21, 8.846], [3.076, 6.666, 0.976], [3.019, 3.965, 4.826], [6.923, 0.559, 1.715], [5.536, 4.441, 4.602], [7.902, 3.05, 9.389], [1.214, 7.245, 3.272], [6.963, 2.328, 5.719], [0.711, 9.82, 2.617], [5.405, 4.231, 9.622], [3.109, 3.968, 1.482], [2.011, 6.89, 5.836], [2.369, 1.071, 6.391], [8.217, 4.248, 4.476], [8.87, 7.735, 5.488], [6.677, 3.348, 1.836], [0.995, 5.192, 0.448], [7.289, 9.789, 4.322], [5.731, 7.069, 1.589]], "Si": [[4.986, 6.103, 4.792], [2.0, 2.078, 8.968], [4.133, 0.362, 0.415], [3.05, 6.998, 7.062], [5.788, 5.717, 7.489], [8.805, 8.763, 6.7], [4.116, 3.385, 0.307], [6.21, 1.069, 4.965], [0.765, 1.491, 6.403], [3.416, 9.767, 5.9], [6.662, 6.814, 0.341], [6.951, 3.999, 0.372], [9.297, 3.194, 3.889], [7.097, 9.69, 0.161], [0.392, 8.225, 2.308], [6.985, 3.961, 5.512], [5.958, 1.902, 2.065], [9.246, 8.574, 9.492], [2.427, 7.437, 4.359], [1.825, 3.133, 4.16], [1.758, 6.623, 0.134], [1.449, 3.972, 1.399]]}}, "run_times": ["a learned potential's quench at 7 K/ps in LAMMPS, 4 melts to a run, 4 runs (401 atoms): 4,653 to 4,740 s each on 4 vCPUs (AMD EPYC).", "a learned potential's quench of 6 small cells in LAMMPS (81 atoms): 264 s on 4 vCPUs (AMD EPYC).", "r²SCAN relaxation, 6 runs (76 to 81 atoms): 21 to 48 s each on 16 vCPUs (AMD EPYC, Intel Xeon).", "r²SCAN single point, 6 runs (76 to 81 atoms): 9 to 17 s each on 16 vCPUs (AMD EPYC, Intel Xeon).", "HSE06 single point, 6 runs (76 to 81 atoms): 11 to 28 s each on 16 vCPUs (AMD EPYC, Intel Xeon)."]}